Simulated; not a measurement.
{"formula": "CsRhMo2O8", "space_group": "C2/m", "property": "effective masses", "method": {"name": "r²SCAN without spin–orbit coupling or phonons, as the bare bands' conductivity masses, averaged over each edge's carriers at 300 K", "program": "The DFT code and BoltzTraP2 26.3.1", "known_error": "We have no test on the edges of a gap that may lie between d levels, whose masses depend strongly on the functional."}, "notes": ["A carrier's mass is the harmonic mean over directions.", "The distance to the next band is the least at one k-point, among the states within 0.1 eV of the edge.", "Values are capped at 50 mₑ. A heavier mass is only rough, and the interpolation's noise can make it far too light.", "Coordinates of k are in the reciprocal axes of the conventional cell.", "The remaining notes are on the crystal's structure and ground state.", "In our tests on compounds of Rh, Ir, Pd, Pt or Au with oxygen or a halogen, the gap in r²SCAN was typically 30 to 50% narrower than HSE06's, which may itself be too wide."], "caution": "Some of these results are doubtful; see the notes after them.", "values": {"electron_mass_mₑ": 1.2, "electron_masses_by_direction_mₑ": {"along b": 0.66, "along a": 1.1, "normal to the ab plane": "over 50"}, "electron_density_of_states_mass_mₑ": 3.4, "effective_density_of_conduction_states_at_300_K_per_cm3": 1.6e+20, "conduction_bottom_at": "near k = (0.5, 0, 0.17)", "distance_to_the_next_conduction_band_eV": 0.55, "hole_mass_mₑ": 2.9, "hole_masses_by_direction_mₑ": {"along b": 1.0, "at 3° from a": 30, "at 3° from the normal to the ab plane": "over 50"}, "hole_density_of_states_mass_mₑ": 9.9, "effective_density_of_valence_states_at_300_K_per_cm3": 7.8e+20, "valence_top_at": "zone-boundary point k = (0.5, 0.5, −0.5)", "distance_to_the_next_valence_band_eV": 0.18}, "structure": {"cell": {"a": 9.033, "b": 5.759, "c": 8.523, "beta": 95.17}, "sites": [["Cs", "2a", 0, 0, 0], ["Rh", "2c", 0, 0, 0.5], ["Mo", "4i", 0.3737, 0, 0.6845], ["O", "4i", 0.2187, 0, 0.5422], ["O", "4i", 0.3229, 0, 0.8748], ["O", "8j", 0.0139, 0.2458, 0.3353]], "relaxed_in": "r²SCAN", "starting_structure": "a guess, made by putting other elements into another crystal's structure, and relaxing or resizing it with learned potentials"}, "ground_state": {"method": "r²SCAN", "program": "dft", "energy_above_hull_meV_per_atom": 0, "magnetic_order": "none"}, "notes_on_the_results": {"notes": ["Electrons, whose edge lies at a point near k = (0.5, 0, 0.17): 0.66 mₑ along b, 1.13 along a and 94 normal to the ab plane, with a harmonic mean of 1.24. Their density-of-states mass, with all bands and valleys, is 3.41 mₑ. At the edge's own wavevector, the next band lies 0.72 eV higher. Among the states within 0.1 eV of the edge, that vertical distance falls to about 0.55 eV.", "Holes, whose edge lies at the zone-boundary point k = (0.5, 0.5, −0.5): 1.02 mₑ along b, 29.9 at 3° from a and 81 at 3° from the normal to the ab plane, with a harmonic mean of 2.92. Their density-of-states mass, with all bands and valleys, is 9.85 mₑ. At the edge's own wavevector, the next band lies 0.31 eV lower. Among the states within 0.1 eV of the edge, that vertical distance falls to about 0.18 eV.", "The gap of these bands, 1.67 eV, is well under HSE06's with spin–orbit coupling, 3.01, but HSE06 can overstate the gaps of such compounds, so either may be the nearer."]}, "run_times": {"this_property": ["r²SCAN single point with band energies, 5 runs (12 atoms, 48 k-points): from 8 s (bands at 262 k-points) to 21 s (bands at 302 k-points) on 16 vCPUs (Intel Xeon), summing to 74 s.", "BoltzTraP2, band interpolation and Boltzmann transport (12 atoms, 4 bands, 602 irreducible k-points): 5 s on 4 vCPUs (AMD EPYC).", "Together these used 20 vCPU-minutes."]}}